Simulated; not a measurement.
{"formula": "RaSrBiI", "space_group": "R3m", "property": "band gap", "method": {"name": "HSE06, without phonons or spin–orbit coupling, but for the values that name the coupling", "program": "dft", "known_error": "In our tests on 56 compounds of Tl, Pb or Bi, HSE06 without spin–orbit coupling missed the measured gap by 0.5 eV on average, and was usually too wide."}, "notes": ["The change that spin–orbit coupling makes to the gap is from HSE06 made self-consistent with it.", "In our tests on 16 gaps under 4 eV, HSE06 with the coupling was 0.2 eV narrower than measured on average, and it can be 1 eV narrower in an ionic crystal.", "The remaining notes are on the crystal's structure and ground state.", "Nearly all the compounds of Ra from which the hull is built are copies of like elements' compounds, so a missing competing phase is likelier than usual."], "values": {"band_gap_eV": 1.5, "gap_type": "direct", "valence_top_at": "Γ", "conduction_bottom_at": "Γ", "least_direct_gap_eV": 1.5, "band_gap_with_spin_orbit_eV": 0.99, "least_direct_gap_with_spin_orbit_eV": 0.99}, "structure": {"cell": {"a": 5.068, "c": 24.359}, "sites": [["Ra", "3a", 0, 0, 0], ["Sr", "3a", 0, 0, 0.4794], ["Bi", "3a", 0, 0, 0.7473], ["I", "3a", 0, 0, 0.2341]], "relaxed_in": "r²SCAN+rVV10", "starting_structure": "a guess, made by putting other elements into another crystal's structure, with its cell estimated from like compounds, by learned potentials and a fit to DFT's volumes"}, "ground_state": {"method": "r²SCAN+rVV10", "program": "dft", "energy_above_hull_meV_per_atom": 27, "band_gap_eV": 1.23, "band_gap_with_spin_orbit_eV": 0.76, "magnetic_order": "none"}, "run_times": {"this_property": ["HSE06 single point with band energies, 2 runs (4 atoms): 9 s (25 k-points, bands at 1 k-point) and 35 s (108 k-points, bands at 2 k-points) on 16 vCPUs (Intel Xeon).", "HSE06+SOC single point with band energies (4 atoms, 25 k-points, bands at 1 k-point): 90 s on 32 vCPUs (Intel Xeon).", "Together these used 60 vCPU-minutes."]}}